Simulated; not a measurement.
{"formula": "Fr2CeAg2Te4", "space_group": "C2/m", "property": "orbital make-up of the electronic states", "method": {"name": "r²SCAN+rVV10, with Löwdin's projections of the states", "program": "our DFT code", "known_error": "In our tests on 61 crystals, our DFT code and VASP agreed within 0.05 eV on a centre and 1 point on a share nine times in ten, but another choice of orbitals often changes a share by 10 to 60% of itself, and typically moves a centre by 0.1 eV, or by 0.3 for an early metal's d and 0.7 for a metal's p."}, "notes": ["Our DFT code projects the states on free atoms' orbitals, made orthogonal by Löwdin's method, and our own script averages over energy, so counts and shares are approximate.", "A shell's centre is the mean energy of the middle 80% of its filled states, over all its element's atoms, and its marks are the means around their 10% and 90% points. Its count includes its share of the bonds, so a formally empty shell has one too.", "Energies are from the valence-band top, and states are counted down to −12 eV, or −17 for Ce 5d, Te 5s and Te 5p. A shell may have gaps between its marks, so its centre is a mean and needn't be a level. Weight in a distant band can pull a mark far out, and the centre too.", "The shares of the highest filled and the lowest empty state are means over any states that are degenerate with them. Those within 0.3 eV can differ, since a flatter band nearby can outweigh that state.", "The rest of the states lies in shells that aren't named, such as most elements' outer s, or in no orbital, as between the atoms. Most metals' empty p shells aren't projected on, so their neighbours' counts and shares take in part of that weight.", "The d shell of Ce is wide enough to take in part of the neighbours' states, so its weight in the filled states can be too high.", "These states are calculated without spin–orbit coupling, which would split Ce 4f and Te 5p, and could mix or swap the make-up of the band edges.", "The remaining notes are on the crystal's structure and ground state.", "Nearly all the compounds of Fr from which the hull is built are copies of like elements' compounds, so a missing competing phase is likelier than usual.", "r²SCAN leaves the 4f electron of trivalent Ce at the Fermi level, which can make an insulator a metal. A partly filled 4f shell has several states in r²SCAN, and a calculation can end in one that is up to 0.1 eV per atom above the lowest.", "The ground state's two gaps alone don't show whether spin–orbit coupling has inverted the bands.", "r²SCAN+rVV10 puts Cu's and Ag's filled d levels too high, so such a compound's gap is typically 0.6 to 1.1 eV too narrow, and can close."], "caution": "The crystal's structure or ground state is in some doubt; see the notes after the results.", "values": {"filled_shells": {"Ag 4d": {"electrons_per_atom": 9.9, "centre_eV": -3.98, "lower_mark_eV": -4.5, "upper_mark_eV": -2.4}, "Ce 5d": {"electrons_per_atom": 2.2, "centre_eV": null, "lower_mark_eV": null, "upper_mark_eV": -1.2}, "Ce 4f": {"electrons_per_atom": 1.1, "centre_eV": -0.89, "lower_mark_eV": -1.7, "upper_mark_eV": -0.3}, "Te 5s": {"electrons_per_atom": 1.8, "centre_eV": -10.67, "lower_mark_eV": -11.0, "upper_mark_eV": -8.7}, "Te 5p": {"electrons_per_atom": 4.7, "centre_eV": -1.98, "lower_mark_eV": -4.1, "upper_mark_eV": -0.7}}, "shares_within_0.3_eV_of_the_valence_band_top_percent": {"Te 5p": 63, "Ce 4f": 16, "Ag 4d": 15, "Ce 5d": 4, "the rest": 2}, "shares_within_0.3_eV_of_the_conduction_band_bottom_percent": {"Ce 4f": 96, "Te 5p": 2, "Ce 5d": 1, "the rest": 1}, "shares_of_the_highest_filled_state_percent": {"Te 5p": 55, "Ce 4f": 32, "Ag 4d": 12, "the rest": 1}, "shares_of_the_lowest_empty_state_percent": {"Ce 4f": 99, "Te 5p": 1}}, "structure": {"cell": {"a": 16.531, "b": 4.569, "c": 9.057, "beta": 108.02}, "sites": [["Fr", "4i", 0.136, 0, 0.5668], ["Ag", "4i", 0.3193, 0, 0.0164], ["Ce", "2a", 0, 0, 0], ["Te", "4i", 0.1922, 0, 0.1751], ["Te", "4i", 0.4855, 0, 0.2258]], "relaxed_in": "r²SCAN+rVV10", "starting_structure": "a guess, made by putting other elements into another crystal's structure, with its cell estimated from like compounds, by learned potentials and a fit to DFT's volumes"}, "ground_state": {"method": "r²SCAN+rVV10", "program": "our DFT code", "energy_above_hull_meV_per_atom": 0, "magnetic_order": "none"}, "notes_on_the_results": {"notes": ["Part of Ce 5d lies far down, among the s bands, which pull its lower mark down to −9.4 eV, and can pull its centre too, which comes out at −2.90 eV, so neither is given as a value.", "The remaining notes are on the crystal's structure and ground state.", "Its Ce comes out tetravalent, with no moment, which is doubtful in a compound without N, O, F or Cl: in our tests Ce was trivalent in all 30 such compounds that had a gap and a measured structure, though most of their formulas ask for that. So the real crystal, if it exists, may have moments on Ce, and then a narrower gap or none, whatever the method's usual error."]}, "run_times": {"this_property": ["Our DFT code, r²SCAN+rVV10 single point with density of states (9 atoms, 196 k-points, 1,183-point k-mesh for the density of states): 1.8 min on 16 vCPUs (Intel Xeon)."]}}